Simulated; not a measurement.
{"formula": "Pd8As", "space_group": "I4/mmm", "property": "plasma frequency and Fermi velocity", "method": {"name": "r²SCAN", "program": "The DFT code and BoltzTraP2 26.3.1", "known_error": "In our tests on 28 metals, its plasma frequencies missed the measured ones by 13% in the median and were mostly too high, most of all in the magnets Fe and FeSn, at 1.7 and 2.6 times the measured."}, "notes": ["BoltzTraP2 interpolated the bands from 159 irreducible k-points. The sums over the Fermi surface are at 300 K, without spin–orbit coupling. The plasma frequency is Drude's, unscreened. All electrons are taken to have one mean free path λ, which isn't calculated. Correlations that make electrons heavier are left out."], "values": {"plasma_frequency_eV": 4.49, "rms_fermi_velocity_1e5_m_per_s": 3.1, "resistivity_times_mean_free_path_1e-16_ohm_m2": 8.94, "lowest_plasma_frequency_eV": 4.35, "highest_plasma_frequency_eV": 4.77, "resistivity_times_mean_free_path_along_best_axis_1e-16_ohm_m2": 8.34, "resistivity_times_mean_free_path_along_worst_axis_1e-16_ohm_m2": 9.27}, "structure": {"cell": {"a": 8.219, "c": 3.98}, "sites": [["Pd", "8h", 0.3345, 0.3345, 0], ["Pd", "8i", 0.3305, 0, 0], ["As", "2a", 0, 0, 0]], "relaxed_in": "r²SCAN", "starting_structure": "a guess, made by putting other elements into a known structure and scaling its cell"}, "ground_state": {"method": "r²SCAN", "program": "dft", "energy_above_hull_meV_per_atom": 69, "magnetic_order": "none"}, "notes_on_the_results": {"notes": ["The plasma frequency is 4.35 eV in the ab plane and 4.77 along c, with a root mean square of 4.49. On their own k-mesh, these sums have 1.20 states per eV and atom at the Fermi level.", "The resistivity times λ is 9.27 × 10⁻¹⁶ Ω m² in the ab plane and 8.34 along c, with a harmonic mean of 8.94."]}, "run_times": {"this_property": ["r²SCAN single point with band energies, 2 runs (9 atoms, 320 k-points): 18 s (bands at 78 k-points) and 24 s (bands at 159 k-points) on 4 vCPUs (AMD EPYC).", "r²SCAN single point with band energies (9 atoms, 320 k-points, bands at 320 k-points): 15 s on 16 vCPUs (AMD EPYC).", "BoltzTraP2, band interpolation and Boltzmann transport, 2 runs (9 atoms, 8 bands): 7 s (78 irreducible k-points) and 9 s (159 irreducible k-points) on 4 vCPUs (AMD EPYC).", "Together these used 7.9 vCPU-minutes."]}}